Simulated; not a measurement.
{"step": "SiH2* → SiH* + H*", "face": "TaSi₂(10-12)", "method": "r²SCAN+rVV10 single points in two plane-wave PAW programs, our DFT code and VASP 6.6.1 (at 600 eV, mostly on its GW or hard potentials, with real-space projectors and from a rough start in RPBE), on a saddle and the minima on its two sides, as rev-vdW-DF2 made them from a learned potential's path. They share the slab of 87 atoms, the k-mesh and the smearing. Both values are without spin, so that they can be compared. rev-vdW-DF2 found no moment at the saddle, though r²SCAN may have a lower, magnetic state. The minima needn't be the lowest states of the reactants and products, and a star marks what is adsorbed. This tests the programs, and says nothing of the functional's own error.", "bonded": {"before": "Si to 2 Si and 2 Ta; H to 1 Ta", "top": "Si to 2 Si and 2 Ta; H to 1 Ta", "after": "Si to 2 Si and 2 Ta; H to 1 Si and 1 Ta"}, "top_above_the_minimum_before_it_eV": {"our DFT code": 0.029, "VASP": 0.029, "difference": "0.000 eV, of values near zero"}, "top_above_the_minimum_after_it_eV": {"our DFT code": 0.134, "VASP": 0.136, "difference": "0.002 eV, 1.5% of their mean size"}, "run_times": ["r²SCAN+rVV10 single point on a slab in our DFT code, with a search for lower electronic states, 3 runs (90 atoms): 124 to 197 s each on 16 vCPUs (AMD EPYC)."]}